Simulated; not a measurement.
{"material": "Fm-3m Ir(111) on Immm Li₂PdO₂(001)", "family": "metals on semiconductors and insulators", "design": {"substrate": "Li2PdO2", "film": "Ir", "fit": 1}, "method": "One abrupt interface between two stoichiometric slabs in vacuum, at 0 K, with the film strained to the substrate. Indices are on the axes of each space group's standard setting. Each crystal was relaxed beforehand in r²SCAN+rVV10 in VASP. The learned potential PET-MAD ranked its faces and endings, and with D3 chose the arrangement, and but for magnetic metals and some other magnets set the film's thinning and inner displacements and each slab's far face, which DFT holds as they are. r²SCAN+rVV10 in our DFT code (PAW, 480 eV, dipole correction) relaxed up to 6 Å on each side of the interface, and the same atoms of each slab alone, for up to three pairs of endings. The values are those of the pair with the highest work of separation less the cost of its two cuts, which is the potential's less what the bare slabs gain in DFT. Band edges are those of the unstrained bulk crystals in HSE06, plus any spin–orbit shift from r²SCAN in VASP, lined up by the atoms' potentials in each slab's middle, and followed to the interface along any field there.", "check_against_measurements": {"summary": "The barriers were compared with published measurements on 249 pairs, whatever face was measured and with a pair's two barriers related by its measured gap, and were 0.45 eV off for electrons and 0.53 for holes (root mean square), with the largest misses on wide gaps. Their differences between two substrates under one metal beat predicting none, though for electrons only narrowly without the gaps of over 5 eV, but those between two metals on one substrate didn't: they were 0.44 eV off against 0.38, though 70% of those measured at 0.2 eV or more had the right sign. The works were compared with those of 62 pairs, mostly from liquid drops on ceramics or glass and then raised by 28% (the median by which the solid metals' calculated surface energies exceed their liquids' measured surface tensions), and were 0.76 J/m² too high on average, most of all on nitrides, SiC and diamond, and their differences were worse than predicting none (1.04 against 0.54 J/m²). The dipole is unchecked. Where two metals' barriers were calculated to differ by 0.65 eV or more, the measured difference was typically a third of that, so a ranking of metals is the calculation's, and may not hold in real contacts. The 25 electron barriers that were calculated at 0.6 eV or less, with 1.5 eV or more for holes, were 0.5 eV too low on average. About a fifth of the library was added after this comparison: most of its magnets, ordered alloys and semimetals, every crystal of over 24 atoms, and those with Pr, Nd or a noble gas. Eleven electron barriers with those metals, seven of them Cr's, were then 0.77 eV off, or 0.43 without Cr on BN, which was 2.2 eV too low. Three more were stopped unfinished.", "properties": {"electron barrier": {"bar": "missed, with an error in a change of substrate of 0.63 eV, against a bar of 0.40 and 1.31 for predicting no change", "least_change_taken_as_resolved": "0.65 eV"}, "hole barrier": {"bar": "missed, with an error in a change of substrate of 0.80 eV, against a bar of 0.40 and 1.71 for predicting no change", "least_change_taken_as_resolved": "0.8 eV"}}, "failed": {"a barrier's change between two metals on one substrate": "an error of 0.44 eV, against a bar of 0.40 and 0.38 for predicting no change", "work of separation": "an error in a change of 1.04 J/m², against a bar of 0.45 and 0.54 for predicting no change"}}, "known_limit": "Against measurements of liquid metals on crystals with a gap, this method's works of separation did worse than predicting no change. They are those of ideal, clean faces, and can be many times the measured ones, above all on diamond, SiC and nitrides. Our DFT code often warns that a k-mesh, which is shifted off Γ, lacks the crystal's symmetry. For 107 bulk crystals with that warning, the HSE06 gaps were within 0.1 eV of VASP's. Its effect on the slabs is untested.", "warnings": ["Nothing tests how far the two crystals would react in time, or whether this interface could be grown. Other faces, endings or oxygen contents can give very different values."], "substrate": {"formula": "Li2PdO2", "space_group": "Immm", "lattice_lengths_A": [2.988, 3.732, 9.159], "face": "(001)", "cells_in_the_ending": 1, "outer_planes_before_relaxing": "Li, O at 0.4 Å, Pd at 1.8 Å", "on_the_relaxed_bare_face": "each element's outermost atom lies at a depth of 0.0 Å for Li, 0.2 Å for O and 1.5 Å for Pd", "hse06_gap_eV": 3.25, "r2scan_rvv10_gap_without_spin_orbit_coupling_eV": 1.61, "spin_orbit_coupling_included": true, "bare_ionisation_energy_eV": 5.12, "bare_electron_affinity_eV": 1.87}, "film": {"formula": "Ir", "space_group": "Fm-3m", "lattice_lengths_A": [3.833, 3.833, 3.833], "face": "(111)", "cells_in_the_ending": 1, "outer_planes_before_relaxing": "Ir, Ir at 2.2 Å", "note": "The lattice lengths are the unstrained crystal's, and the bare levels the strained film's.", "bare_work_function_eV": 5.63}, "fit": "7 cells of Ir(111) on 4 of Li₂PdO₂(001), with [1-21] along [110], in 44.6 Å² and 142 atoms; the film is strained by +2.5% and −2.2% in the plane and +0.1% along its normal", "values": {"electron_barrier_eV": 1.63, "hole_barrier_eV": 1.62, "work_of_separation_J_per_m2": 0.9, "shortest_distance_across_A": 2.41, "interface_dipole_eV": 2.13}, "standard_errors": {}, "definitions": {"electron_barrier_eV": "The substrate's conduction edge less the Fermi level.", "hole_barrier_eV": "The Fermi level less the substrate's valence edge.", "work_of_separation_J_per_m2": "The energy to part the interface into two relaxed slabs, with the film still strained.", "shortest_distance_across_A": "The shortest distance between an atom of the substrate and one of the film.", "interface_dipole_eV": "How far joining raises the film's levels against the substrate's, from where a common vacuum level puts them."}, "search": ["the learned potential PET-MAD, with D3's dispersion, relaxed 32 placings, and has a work of separation of 1.25 J/m² for this one", "Li₂PdO₂ ends, before relaxing and in one cell of its face, in Li, O at 0.4 Å, Pd at 1.8 Å"], "other_endings": [], "bonding": "shortest distance across 2.41 Å (Ir–O, the film's atom first); contacts within 1.17 times their covalent radii and 0.7 Å of both atoms' shortest: Ir–O 2.2 per nm² at 2.41 Å, Ir–Li 15.7 per nm² at 2.57–2.97 Å", "structure": {"cell_A": [[2.988, 3.732, 0.0], [-5.977, 7.464, 0.0], [0.0, 0.0, 48.0]], "symbols": "Li O Pd O Li Li O Pd O Li Li O Pd O Li Li O Pd O Li Li O Pd O Li Li O Pd O Li Li O Pd O Li Li O Pd O Li Li O Pd O Li Li O Pd O Li Li O Pd O Li Li O Pd O Li Li O Pd O Li Li O Pd O Li Li O Pd O Li Li O Pd O Li Li O Pd O Li Li O Pd O Li Li O Pd O Li Li O Pd O Li Ir Ir Ir Ir Ir Ir Ir Ir Ir Ir Ir Ir Ir Ir Ir Ir Ir Ir Ir Ir Ir Ir Ir Ir Ir Ir Ir Ir Ir Ir Ir Ir Ir Ir Ir Ir Ir Ir Ir Ir Ir Ir", "substrate_atoms": 100, "positions_from_the_learned_potential_A": [[-1.5, 5.59, 6.7], [-1.5, 3.72, 6.83], [-0.0, 7.46, 8.18], [-1.5, 7.46, 9.59], [-1.5, 5.59, 10.05], [0.0, 7.46, 10.94], [-2.99, 5.59, 11.39], [-1.49, 5.6, 12.77], [-2.99, 5.6, 14.16], [-2.99, 7.46, 14.61], [-1.49, 5.6, 15.52], [-1.49, 3.73, 15.96], [-2.99, 3.73, 17.35], [-1.49, 7.46, 18.74], [-1.49, 5.6, 19.19], [-0.0, 3.73, 20.1], [-0.0, 5.6, 20.54], [-1.49, 5.6, 21.93], [-2.99, 5.6, 23.32], [-2.99, 7.46, 23.8], [-1.5, 5.6, 24.64], [-1.54, 3.73, 25.08], [-2.99, 3.79, 26.53], [-1.53, 7.53, 27.98], [-1.27, 5.66, 28.03], [-1.5, 9.32, 6.7], [-1.5, 7.46, 6.83], [-2.99, 7.46, 8.18], [-4.48, 7.46, 9.59], [-1.5, 9.33, 10.05], [-2.99, 7.46, 10.94], [-2.99, 9.33, 11.39], [-4.48, 5.6, 12.77], [-2.99, 9.33, 14.16], [-5.98, 7.46, 14.61], [-4.48, 5.6, 15.52], [-1.49, 7.46, 15.96], [-2.99, 7.46, 17.35], [-4.48, 7.46, 18.74], [-4.48, 5.6, 19.19], [-2.99, 3.73, 20.1], [-2.99, 5.6, 20.54], [-4.48, 5.6, 21.93], [-2.98, 9.32, 23.32], [-5.95, 7.46, 23.77], [-4.48, 5.6, 24.65], [-1.53, 7.47, 25.17], [-3.0, 7.48, 26.59], [-4.51, 7.46, 27.98], [-4.29, 5.62, 27.97], [1.49, 1.86, 6.7], [-4.48, 7.46, 6.83], [-2.99, 11.19, 8.18], [1.49, 3.73, 9.59], [-4.48, 9.33, 10.05], [-2.99, 11.19, 10.94], [0.0, 1.86, 11.39], [-4.48, 9.33, 12.77], [0.0, 1.87, 14.16], [0.0, 3.73, 14.61], [1.49, 1.87, 15.52], [-4.48, 7.46, 15.96], [-5.98, 7.46, 17.35], [1.49, 3.73, 18.74], [-4.48, 9.33, 19.19], [-2.99, 7.46, 20.1], [-2.99, 9.33, 20.54], [-4.48, 9.33, 21.93], [0.0, 1.87, 23.31], [0.02, 3.73, 23.74], [-4.47, 9.33, 24.63], [-4.45, 7.45, 25.15], [-2.99, 11.18, 26.52], [1.48, 3.77, 27.8], [1.37, 1.88, 27.94], [1.49, 5.59, 6.7], [1.49, 3.72, 6.83], [-0.0, 3.73, 8.18], [-1.5, 3.73, 9.59], [1.49, 5.59, 10.05], [0.0, 3.73, 10.94], [0.0, 5.59, 11.39], [-1.49, 1.87, 12.77], [0.0, 5.6, 14.16], [-2.99, 3.73, 14.61], [-1.49, 1.87, 15.52], [1.49, 3.73, 15.96], [0.0, 3.73, 17.35], [-1.49, 3.73, 18.74], [-1.49, 1.87, 19.19], [-0.0, 0.0, 20.1], [-0.0, 1.87, 20.54], [-1.49, 1.87, 21.93], [-0.01, 5.6, 23.32], [-0.01, 7.47, 23.76], [-1.49, 1.87, 24.62], [1.54, 3.73, 25.07], [0.01, 3.77, 26.43], [-1.45, 3.81, 27.79], [-1.48, 1.94, 28.02], [-1.13, 2.42, 41.3], [0.43, 2.26, 39.14], [-0.57, 1.04, 36.94], [-1.15, 2.47, 34.72], [0.42, 2.31, 32.54], [-0.57, 1.11, 30.4], [-0.71, 5.08, 41.3], [0.85, 4.93, 39.14], [-0.15, 3.71, 36.94], [-0.72, 5.15, 34.71], [0.84, 4.97, 32.54], [-0.17, 3.76, 30.36], [-2.84, 6.68, 41.3], [-1.28, 6.53, 39.14], [-2.28, 5.31, 36.94], [-2.86, 6.74, 34.69], [-1.29, 6.59, 32.53], [-2.28, 5.34, 30.4], [-0.28, 7.75, 41.3], [-1.71, 3.86, 39.14], [0.28, 6.37, 36.94], [-0.29, 7.81, 34.7], [-1.72, 3.92, 32.56], [0.28, 6.41, 30.4], [-4.98, 8.28, 41.3], [-3.41, 8.13, 39.14], [-4.41, 6.91, 36.94], [-4.97, 8.34, 34.71], [-3.39, 8.18, 32.46], [-4.43, 6.99, 30.18], [-2.42, 9.35, 41.3], [-3.84, 5.46, 39.14], [-1.85, 7.97, 36.94], [-2.42, 9.4, 34.7], [-3.89, 5.53, 32.45], [-1.85, 7.98, 30.18], [1.43, 3.48, 41.3], [-2.99, 10.79, 39.14], [-3.99, 9.57, 36.94], [1.42, 3.54, 34.71], [-2.96, 10.86, 32.54], [-3.97, 9.66, 30.4]], "relaxed_positions_A": [[-1.5, 5.59, 6.7], [-1.5, 3.72, 6.83], [-0.0, 7.46, 8.18], [-1.5, 7.46, 9.59], [-1.5, 5.59, 10.05], [0.0, 7.46, 10.94], [-2.99, 5.59, 11.39], [-1.49, 5.6, 12.77], [-2.99, 5.6, 14.16], [-2.99, 7.46, 14.61], [-1.49, 5.6, 15.52], [-1.49, 3.73, 15.96], [-2.99, 3.73, 17.35], [-1.49, 7.46, 18.74], [-1.49, 5.6, 19.19], [0.0, 3.73, 20.1], [0.0, 5.6, 20.54], [-1.49, 5.6, 21.93], [-2.99, 5.6, 23.32], [-2.99, 7.46, 23.8], [-1.5, 5.61, 24.66], [-1.54, 3.74, 25.1], [-2.99, 3.78, 26.54], [-1.52, 7.51, 27.95], [-1.31, 5.64, 28.1], [-1.5, 9.32, 6.7], [-1.5, 7.46, 6.83], [-2.99, 7.46, 8.18], [-4.48, 7.46, 9.59], [-1.5, 9.33, 10.05], [-2.99, 7.46, 10.94], [-2.99, 9.33, 11.39], [-4.48, 5.6, 12.77], [-2.99, 9.33, 14.16], [-5.98, 7.46, 14.61], [-4.48, 5.6, 15.52], [-1.49, 7.46, 15.96], [-2.99, 7.46, 17.35], [-4.48, 7.46, 18.74], [-4.48, 5.6, 19.19], [-2.99, 3.73, 20.1], [-2.99, 5.6, 20.54], [-4.48, 5.6, 21.93], [-2.99, 9.32, 23.31], [-5.96, 7.46, 23.77], [-4.48, 5.6, 24.66], [-1.52, 7.48, 25.16], [-3.0, 7.47, 26.58], [-4.5, 7.44, 27.95], [-4.35, 5.61, 28.07], [1.49, 1.86, 6.7], [-4.48, 7.46, 6.83], [-2.99, 11.19, 8.18], [1.49, 3.73, 9.59], [-4.48, 9.33, 10.05], [-2.99, 11.19, 10.94], [0.0, 1.86, 11.39], [-4.48, 9.33, 12.77], [0.0, 1.87, 14.16], [0.0, 3.73, 14.61], [1.49, 1.87, 15.52], [-4.48, 7.46, 15.96], [-5.98, 7.46, 17.35], [1.49, 3.73, 18.74], [-4.48, 9.33, 19.19], [-2.99, 7.46, 20.1], [-2.99, 9.33, 20.54], [-4.48, 9.33, 21.93], [0.0, 1.87, 23.32], [0.01, 3.74, 23.75], [-4.47, 9.32, 24.65], [-4.46, 7.45, 25.14], [-2.99, 11.17, 26.52], [1.48, 3.75, 27.81], [1.38, 1.86, 28.02], [1.49, 5.59, 6.7], [1.49, 3.72, 6.83], [-0.0, 3.73, 8.18], [-1.5, 3.73, 9.59], [1.49, 5.59, 10.05], [0.0, 3.73, 10.94], [0.0, 5.59, 11.39], [-1.49, 1.87, 12.77], [0.0, 5.6, 14.16], [-2.99, 3.73, 14.61], [-1.49, 1.87, 15.52], [1.49, 3.73, 15.96], [0.0, 3.73, 17.35], [-1.49, 3.73, 18.74], [-1.49, 1.87, 19.19], [0.0, 0.0, 20.1], [0.0, 1.87, 20.54], [-1.49, 1.87, 21.93], [-0.0, 5.6, 23.32], [-0.01, 7.47, 23.77], [-1.49, 1.87, 24.65], [1.54, 3.73, 25.08], [0.01, 3.75, 26.45], [-1.45, 3.78, 27.81], [-1.49, 1.91, 28.08], [-1.13, 2.41, 41.38], [0.43, 2.26, 39.22], [-0.57, 1.04, 37.03], [-1.14, 2.47, 34.81], [0.42, 2.31, 32.62], [-0.57, 1.11, 30.47], [-0.71, 5.08, 41.38], [0.86, 4.92, 39.22], [-0.14, 3.7, 37.03], [-0.72, 5.14, 34.81], [0.84, 4.98, 32.62], [-0.17, 3.76, 30.45], [-2.84, 6.68, 41.38], [-1.28, 6.52, 39.22], [-2.28, 5.3, 37.03], [-2.86, 6.73, 34.79], [-1.29, 6.58, 32.62], [-2.3, 5.34, 30.48], [-0.28, 7.74, 41.38], [-1.7, 3.86, 39.22], [0.28, 6.37, 37.03], [-0.29, 7.81, 34.8], [-1.71, 3.92, 32.64], [0.29, 6.43, 30.47], [-4.97, 8.28, 41.38], [-3.41, 8.12, 39.22], [-4.41, 6.9, 37.03], [-4.98, 8.34, 34.8], [-3.4, 8.18, 32.57], [-4.43, 7.01, 30.33], [-2.41, 9.34, 41.38], [-3.84, 5.46, 39.22], [-1.85, 7.97, 37.03], [-2.42, 9.4, 34.8], [-3.88, 5.52, 32.56], [-1.85, 7.99, 30.33], [1.43, 3.48, 41.38], [-2.99, 10.79, 39.22], [-3.98, 9.57, 37.03], [1.42, 3.53, 34.8], [-2.98, 10.85, 32.63], [-3.98, 9.66, 30.49]], "largest_force_eV_per_A": 0.048}, "run_times": ["structure search with the learned potential PET-MAD and D3 (142 atoms): 384 s on 16 vCPUs (AMD EPYC).", "r²SCAN+rVV10 potentials and edges of a bulk crystal in our DFT code (5 atoms): 11 s on 16 vCPUs (Intel Xeon).", "HSE06 band edges of a bulk crystal in our DFT code (5 atoms): 6 s on 16 vCPUs (AMD EPYC).", "r²SCAN+rVV10 relaxation of a slab in our DFT code, 3 runs (42 to 142 atoms): 30 to 542 s each on 16 vCPUs (AMD EPYC, Intel Xeon).", "r²SCAN+rVV10 single point of a slab in our DFT code (142 atoms): 378 s on 60 vCPUs (Intel Xeon).", "r²SCAN+rVV10 single point of a slab in our DFT code, 2 runs (42 to 100 atoms): 78 to 95 s each on 16 vCPUs (AMD EPYC, Intel Xeon)."]}